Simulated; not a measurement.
{"title": "A molecule parts over two of the surface's atoms (the etchant: HBr; the proton's relay: none; the surface: bare amorphous InGaZnO₄; the earlier steps: 2 × HBr on one In; the atoms to which its halves are drawn: In and O)", "sort": "a molecule parts over two of the surface's atoms", "series": [{"series": "A molecule parts over two of the surface's atoms (the etchant: HBr; the proton's relay: none; the earlier steps: 2 × HBr on one cation; the atoms to which its halves are drawn: a cation and O)", "what_changes": "the surface and its site", "here": "bare amorphous InGaZnO₄; In and O"}, {"series": "A molecule parts over two of the surface's atoms (the etchant: HBr; the proton's relay: none; the surface: bare amorphous InGaZnO₄; the atoms to which its halves are drawn: In and O; the earlier steps' gas: HBr)", "what_changes": "the number of earlier steps on that atom", "here": "2"}, {"series": "A molecule parts over two of the surface's atoms (the etchant: HX; the proton's relay: none; the surface: bare amorphous InGaZnO₄; the earlier steps: 2 × HX on one In; the atoms to which its halves are drawn: In and O)", "what_changes": "the halogen X", "here": "Br"}], "method": "The structures were to be converged with r²SCAN+rVV10 on a slab, in VASP 6.6.1, after any search for them with a learned potential.", "no_result": "The step wasn't searched, since the product of the earlier step *InBr + *O + HBr(g) → *InBr–Br + *O–H rearranged as it relaxed. ", "run_times": ["search for the lowest product with the learned potential PET-MAD and D3(BJ), 3 runs (95 to 97 atoms): 303 to 401 s each on 16 vCPUs (AMD EPYC, Intel Xeon).", "r²SCAN+rVV10 relaxation in VASP, with the learned potential PET-MAD choosing the steps, 7 runs (93 to 97 atoms): 642 to 2,259 s each on 32 vCPUs (AMD EPYC, Intel Xeon).", "r²SCAN+rVV10 single point in VASP, after a rough start in RPBE, 7 runs (93 to 97 atoms): 612 to 933 s each on 32 vCPUs (AMD EPYC, Intel Xeon).", "r²SCAN+rVV10 relaxation of a molecule in VASP, with the learned potential PET-MAD choosing the steps (2 atoms): 61 s on 8 vCPUs (AMD EPYC).", "r²SCAN+rVV10 single point of a molecule in VASP, after a rough start in RPBE (2 atoms): 95 s on 8 vCPUs (AMD EPYC)."]}